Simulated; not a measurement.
{"material": "P3₁21 Te(10-10) on Pnma BaCu₂S₂(001)", "family": "junctions of semiconductors and insulators", "design": {"substrate": "BaCu2S2", "film": "Te", "fit": 1}, "method": "One abrupt interface between two stoichiometric slabs in vacuum, at 0 K, with the film strained to the substrate. Indices are on the axes of each space group's standard setting. Each crystal was relaxed beforehand in r²SCAN+rVV10 in VASP. The learned potential PET-MAD ranked its faces and endings, and with D3 chose the arrangement, and but for magnetic metals and some other magnets set the film's thinning and inner displacements and each slab's far face, which DFT holds as they are. r²SCAN+rVV10 in our DFT code (PAW, 480 eV, dipole correction) relaxed up to 6 Å on each side of the interface, and the same atoms of each slab alone, for up to three pairs of endings. The values are those of the pair with the highest work of separation less the cost of its two cuts, which is the potential's less what the bare slabs gain in DFT. Band edges are those of the unstrained bulk crystals in HSE06, plus any spin–orbit shift from r²SCAN in VASP, lined up by the atoms' potentials in each slab's middle, and followed to the interface along any field there.", "check_against_measurements": {"summary": "The valence offsets were compared with published measurements on 103 pairs, whatever face was measured, and the conduction offsets on 40, many of them derived from measured gaps. They were 0.91 and 0.93 eV off (root mean square). Half of the valence offsets were within 0.38 eV, but 19 missed by over 1 eV, and the worst by 3.9 eV. Sorted afterwards, those with a face that is said to be made neutral by a partly filled plane, or with a warning of a field, did no better than predicting no change, and those with a gap of over 6 eV were about 1.2 eV off. The work and the dipole are unchecked. About a fifth of the library was added after this comparison: most of its magnets, ordered alloys and semimetals, every crystal of over 24 atoms, and those with Pr, Nd or a noble gas.", "properties": {"valence offset": {"bar": "missed, with a mean error in a change of 0.92 eV, against a bar of 0.35 and 1.76 for predicting no change", "least_change_taken_as_resolved": "0.95 eV"}, "conduction offset": {"bar": "missed, with a mean error in a change of 0.70 eV, against a bar of 0.35 and 1.42 for predicting no change", "least_change_taken_as_resolved": "0.95 eV"}}}, "warnings": ["Nothing tests how far the two crystals would react in time, or whether this interface could be grown. Other faces, endings or oxygen contents can give very different values."], "caution": "Some of these results are doubtful; see the notes after them.", "substrate": {"formula": "BaCu2S2", "space_group": "Pnma", "lattice_lengths_A": [9.189, 4.003, 10.32], "face": "(001)", "cells_in_the_ending": 1, "outer_planes_before_relaxing": "Cu, CuS at 0.7 Å, CuS at 1.6 Å, Cu at 2.3 Å", "on_the_relaxed_bare_face": "each element's outermost atom lies at a depth of 0.0 Å for Cu, 0.0 Å for S and 2.7 Å for Ba", "hse06_gap_eV": 2.03, "r2scan_rvv10_gap_without_spin_orbit_coupling_eV": 1.29, "spin_orbit_coupling_included": true, "bare_ionisation_energy_eV": 5.55, "bare_electron_affinity_eV": 3.52}, "film": {"formula": "Te", "space_group": "P3_121", "lattice_lengths_A": [4.467, 4.467, 5.95], "face": "(10-10)", "cells_in_the_ending": 1, "outer_planes_before_relaxing": "Te, Te at 1.0 Å, Te at 2.1 Å", "note": "The lattice lengths are the unstrained crystal's, and the bare levels the strained film's.", "hse06_gap_eV": 0.41, "r2scan_rvv10_gap_without_spin_orbit_coupling_eV": 0.34, "spin_orbit_coupling_included": true, "bare_ionisation_energy_eV": 4.72, "bare_electron_affinity_eV": 4.31}, "fit": "4 cells of Te(10-10) on 3 of BaCu₂S₂(001), with [1-210] along [100], in 110.3 Å² and 222 atoms; the film is strained by +2.9% and +0.9% in the plane and −1.7% along its normal", "values": {"valence_offset_eV": 0.59, "conduction_offset_eV": -1.03, "work_of_separation_J_per_m2": 0.85, "shortest_distance_across_A": 2.53, "interface_dipole_eV": -0.24, "alignment": "straddling (type I), with the lower conduction edge in Te and the higher valence edge in Te"}, "standard_errors": {}, "definitions": {"valence_offset_eV": "The film's valence edge less the substrate's.", "conduction_offset_eV": "The film's conduction edge less the substrate's.", "work_of_separation_J_per_m2": "The energy to part the interface into two relaxed slabs, with the film still strained.", "shortest_distance_across_A": "The shortest distance between an atom of the substrate and one of the film.", "interface_dipole_eV": "How far joining raises the film's levels against the substrate's, from where a common vacuum level puts them."}, "search": ["the learned potential PET-MAD, with D3's dispersion, relaxed 48 placings of 3 pairs of endings, and has a work of separation of 0.96 J/m² for this one", "BaCu₂S₂ ends, before relaxing and in one cell of its face, in Cu, CuS at 0.7 Å, CuS at 1.6 Å, Cu at 2.3 Å", "Te ends, before relaxing and in one cell of its face, in Te, Te at 1.0 Å, Te at 2.1 Å", "Te is chiral, and the search may have laid it in either hand"], "other_endings": ["in the same DFT with BaCu₂S₂ ending in BaS, Cu at 0.7 Å, CuS at 1.4 Å, CuS at 2.3 Å, which ranks 0.15 J/m² behind: valence offset +0.32 eV, conduction offset −1.30 eV, dipole +1.70 eV and work of separation 0.69 J/m², with a bare ionisation energy of 3.35 eV for BaCu₂S₂ and Te–Cu nearest across (its joined cell's furthest atom, of Te, moved 2.08 Å; less sure, for charge in r²SCAN's own bands, a rearranged joined cell and a rearranged bare slab)", "in the same DFT with BaCu₂S₂ ending in BaS, BaS at 1.7 Å, Cu at 2.3 Å, CuS at 3.0 Å, which ranks 0.39 J/m² behind: valence offset −0.09 eV, conduction offset −1.71 eV, dipole +1.50 eV and work of separation 0.47 J/m², with a bare ionisation energy of 3.13 eV for BaCu₂S₂ and Te–S nearest across (its joined cell's furthest atom, of Te, moved 0.59 Å; less sure, for a field in a slab and charge in r²SCAN's own bands)"], "bonding": "shortest distance across 2.53 Å (Te–Cu, the film's atom first); contacts within 1.17 times their covalent radii and 0.7 Å of both atoms' shortest: Te–Cu 12.7 per nm² at 2.53–3.12 Å", "structure": {"cell_A": [[0.0, 9.189, 0.0], [-12.009, 0.0, 0.0], [0.0, 0.0, 61.44]], "symbols": "S Ba Ba S Cu Cu S S Cu Cu S Ba Ba S Cu Cu S S Cu Cu S Ba Ba S Cu Cu S S Cu Cu S Ba Ba S Cu Cu S S Cu Cu S Ba Ba S Cu Cu S S Cu Cu S Ba Ba S Cu Cu S S Cu Cu S Ba Ba S Cu Cu S S Cu Cu S Ba Ba S Cu Cu S S Cu Cu S Ba Ba S Cu Cu S S Cu Cu S Ba Ba S Cu Cu S S Cu Cu S Ba Ba S Cu Cu S S Cu Cu S Ba Ba S Cu Cu S S Cu Cu S Ba Ba S Cu Cu S S Cu Cu S Ba Ba S Cu Cu S S Cu Cu S Ba Ba S Cu Cu S S Cu Cu Te Te Te Te Te Te Te Te Te Te Te Te Te Te Te Te Te Te Te Te Te Te Te Te Te Te Te Te Te Te Te Te Te Te Te Te Te Te Te Te Te Te Te Te Te Te Te Te Te Te Te Te Te Te Te Te Te Te Te Te Te Te Te Te Te Te Te Te Te Te Te Te", "substrate_atoms": 150, "positions_from_the_learned_potential_A": [[-5.01, 9.13, 6.88], [-7.01, 2.21, 7.0], [-7.01, 7.1, 8.23], [-5.0, 4.5, 8.37], [-5.0, 0.51, 9.09], [-7.0, 3.9, 9.7], [-7.0, 1.52, 9.83], [-5.0, 7.75, 10.56], [-5.0, 5.36, 10.59], [-7.0, 8.62, 11.36], [-7.0, 4.8, 11.9], [-5.0, 2.25, 12.02], [-5.0, 6.8, 13.5], [-7.01, 0.18, 13.59], [-7.01, 4.08, 14.16], [-5.0, 0.75, 14.87], [-5.0, 3.15, 14.9], [-7.01, 6.04, 15.74], [-7.01, 8.44, 15.77], [-5.0, 5.11, 16.49], [-5.0, 9.01, 17.05], [-7.01, 2.39, 17.15], [-7.01, 6.98, 18.66], [-5.0, 4.42, 18.75], [-5.0, 0.51, 19.32], [-7.01, 3.84, 20.03], [-7.01, 1.44, 20.06], [-5.0, 7.74, 20.9], [-5.0, 5.35, 20.93], [-7.01, 8.68, 21.65], [-7.01, 4.77, 22.21], [-5.0, 2.21, 22.31], [-5.0, 6.8, 23.82], [-7.01, 0.18, 23.91], [-7.01, 4.08, 24.48], [-5.0, 0.75, 25.19], [-5.0, 3.15, 25.22], [-7.01, 6.04, 26.06], [-7.01, 8.44, 26.09], [-5.0, 5.25, 26.91], [-5.0, 9.05, 27.29], [-7.0, 2.38, 27.57], [-7.0, 7.18, 29.04], [-5.01, 4.51, 29.09], [-4.95, 0.8, 31.19], [-6.99, 3.92, 30.48], [-7.01, 1.62, 30.6], [-4.98, 7.63, 31.38], [-4.74, 5.25, 31.29], [-7.1, 8.76, 32.0], [-1.0, 9.13, 6.88], [-3.01, 2.21, 7.0], [-3.0, 7.1, 8.23], [-1.0, 4.5, 8.37], [-1.0, 0.51, 9.09], [-3.0, 3.9, 9.7], [-3.0, 1.52, 9.83], [-1.0, 7.75, 10.56], [-1.0, 5.36, 10.59], [-3.0, 8.62, 11.36], [-3.0, 4.8, 11.9], [-1.0, 2.25, 12.02], [-1.0, 6.8, 13.5], [-3.0, 0.18, 13.59], [-3.0, 4.08, 14.16], [-1.0, 0.75, 14.87], [-1.0, 3.15, 14.9], [-3.0, 6.04, 15.74], [-3.0, 8.44, 15.77], [-1.0, 5.11, 16.49], [-1.0, 9.01, 17.05], [-3.0, 2.39, 17.15], [-3.0, 6.98, 18.66], [-1.0, 4.42, 18.75], [-1.0, 0.51, 19.32], [-3.0, 3.84, 20.03], [-3.0, 1.44, 20.06], [-1.0, 7.74, 20.9], [-1.0, 5.35, 20.93], [-3.0, 8.68, 21.65], [-3.0, 4.77, 22.21], [-1.0, 2.21, 22.31], [-1.0, 6.8, 23.82], [-3.0, 0.18, 23.91], [-3.0, 4.08, 24.48], [-1.0, 0.75, 25.19], [-1.0, 3.15, 25.22], [-3.0, 6.04, 26.06], [-3.0, 8.44, 26.09], [-1.01, 5.2, 26.87], [-1.01, 9.05, 27.28], [-3.01, 2.38, 27.58], [-2.99, 7.18, 29.03], [-0.98, 4.55, 29.08], [-1.01, 0.74, 30.91], [-2.77, 3.95, 30.4], [-2.98, 1.66, 30.62], [-0.96, 7.61, 31.34], [-0.99, 5.44, 32.02], [-2.97, 8.35, 32.18], [-9.01, 9.13, 6.88], [-11.01, 2.21, 7.0], [-11.01, 7.1, 8.23], [-9.0, 4.5, 8.37], [-9.0, 0.51, 9.09], [-11.01, 3.9, 9.7], [-11.01, 1.52, 9.83], [-9.0, 7.75, 10.56], [-9.01, 5.36, 10.59], [-11.01, 8.62, 11.36], [-11.01, 4.8, 11.9], [-9.01, 2.25, 12.02], [-9.01, 6.8, 13.5], [-11.01, 0.18, 13.59], [-11.01, 4.08, 14.16], [-9.01, 0.75, 14.87], [-9.01, 3.15, 14.9], [-11.01, 6.04, 15.74], [-11.01, 8.44, 15.77], [-9.01, 5.11, 16.49], [-9.01, 9.01, 17.05], [-11.01, 2.39, 17.15], [-11.01, 6.98, 18.66], [-9.01, 4.42, 18.75], [-9.01, 0.51, 19.32], [-11.01, 3.84, 20.03], [-11.01, 1.44, 20.06], [-9.01, 7.74, 20.9], [-9.01, 5.35, 20.93], [-11.01, 8.68, 21.65], [-11.01, 4.77, 22.21], [-9.01, 2.21, 22.31], [-9.01, 6.8, 23.82], [-11.01, 0.18, 23.91], [-11.01, 4.08, 24.48], [-9.01, 0.75, 25.19], [-9.01, 3.15, 25.22], [-11.01, 6.04, 26.06], [-11.01, 8.44, 26.09], [-9.0, 5.26, 26.9], [-9.0, 9.05, 27.29], [-11.01, 2.38, 27.47], [-11.04, 7.17, 28.99], [-8.99, 4.53, 29.09], [-9.07, 0.81, 30.74], [-11.04, 3.99, 30.22], [-11.06, 1.7, 30.45], [-9.11, 7.72, 31.31], [-9.13, 5.36, 31.31], [-11.02, 8.68, 32.03], [-9.39, 7.88, 54.56], [-7.36, 6.22, 53.68], [-5.39, 7.98, 52.58], [-9.4, 5.67, 50.76], [-7.42, 8.49, 49.78], [-5.41, 5.66, 48.76], [-9.41, 7.96, 46.99], [-7.42, 6.2, 45.98], [-5.41, 7.96, 44.96], [-9.41, 5.66, 43.19], [-7.42, 8.49, 42.17], [-5.41, 5.66, 41.16], [-9.41, 7.96, 39.38], [-7.42, 6.2, 38.37], [-5.45, 8.0, 37.42], [-9.71, 5.47, 35.23], [-7.45, 8.51, 34.58], [-6.92, 5.27, 32.67], [-3.38, 7.88, 54.56], [-1.36, 6.22, 53.68], [-11.4, 7.98, 52.58], [-3.4, 5.67, 50.76], [-1.42, 8.49, 49.78], [-11.41, 5.66, 48.76], [-3.4, 7.96, 46.99], [-1.42, 6.2, 45.98], [-11.41, 7.96, 44.96], [-3.4, 5.66, 43.19], [-1.42, 8.49, 42.17], [-11.41, 5.66, 41.16], [-3.4, 7.96, 39.38], [-1.42, 6.2, 38.37], [-11.45, 7.92, 37.39], [-4.05, 5.95, 35.09], [-2.15, 8.19, 34.64], [-10.9, 4.27, 32.86], [-9.39, 3.29, 54.56], [-7.36, 1.63, 53.68], [-5.39, 3.38, 52.58], [-9.4, 1.08, 50.76], [-7.42, 3.9, 49.78], [-5.41, 1.07, 48.76], [-9.41, 3.36, 46.99], [-7.42, 1.6, 45.98], [-5.41, 3.37, 44.96], [-9.41, 1.07, 43.19], [-7.42, 3.9, 42.17], [-5.41, 1.07, 41.16], [-9.41, 3.36, 39.38], [-7.42, 1.6, 38.37], [-5.37, 3.49, 37.33], [-9.58, 0.92, 35.72], [-7.67, 3.52, 34.69], [-5.53, 1.32, 33.82], [-3.38, 3.29, 54.56], [-1.36, 1.63, 53.68], [-11.4, 3.38, 52.58], [-3.4, 1.08, 50.76], [-1.42, 3.9, 49.78], [-11.41, 1.07, 48.76], [-3.4, 3.36, 46.99], [-1.42, 1.6, 45.98], [-11.41, 3.37, 44.96], [-3.4, 1.07, 43.19], [-1.42, 3.9, 42.17], [-11.41, 1.07, 41.16], [-3.4, 3.36, 39.38], [-1.42, 1.6, 38.37], [-11.43, 3.38, 37.33], [-3.56, 1.15, 35.85], [-3.07, 4.25, 33.01], [-11.75, 0.92, 33.98]], "relaxed_positions_A": [[-5.01, 9.13, 6.88], [-7.01, 2.21, 7.0], [-7.01, 7.1, 8.23], [-5.0, 4.5, 8.37], [-5.0, 0.51, 9.09], [-7.0, 3.9, 9.7], [-7.0, 1.52, 9.83], [-5.0, 7.75, 10.56], [-5.0, 5.36, 10.59], [-7.0, 8.62, 11.36], [-7.0, 4.8, 11.9], [-5.0, 2.25, 12.02], [-5.0, 6.8, 13.5], [-7.01, 0.18, 13.59], [-7.01, 4.08, 14.16], [-5.0, 0.75, 14.87], [-5.0, 3.15, 14.9], [-7.01, 6.04, 15.74], [-7.01, 8.44, 15.77], [-5.0, 5.11, 16.49], [-5.0, 9.01, 17.05], [-7.01, 2.39, 17.15], [-7.01, 6.98, 18.66], [-5.0, 4.42, 18.75], [-5.0, 0.51, 19.32], [-7.01, 3.84, 20.03], [-7.01, 1.44, 20.06], [-5.0, 7.74, 20.9], [-5.0, 5.35, 20.93], [-7.01, 8.68, 21.65], [-7.01, 4.77, 22.21], [-5.0, 2.21, 22.31], [-5.0, 6.8, 23.82], [-7.01, 0.18, 23.91], [-7.01, 4.08, 24.48], [-5.0, 0.75, 25.19], [-5.0, 3.15, 25.22], [-7.01, 6.04, 26.06], [-7.01, 8.44, 26.09], [-5.0, 5.17, 26.87], [-5.0, 9.02, 27.29], [-7.0, 2.35, 27.57], [-6.99, 7.16, 29.03], [-4.99, 4.49, 29.09], [-4.97, 0.82, 31.27], [-6.97, 3.95, 30.48], [-7.01, 1.62, 30.6], [-4.95, 7.66, 31.39], [-4.79, 5.27, 31.28], [-7.09, 8.71, 31.94], [-1.0, 9.13, 6.88], [-3.01, 2.21, 7.0], [-3.0, 7.1, 8.23], [-1.0, 4.5, 8.37], [-1.0, 0.51, 9.09], [-3.0, 3.9, 9.7], [-3.0, 1.52, 9.83], [-1.0, 7.75, 10.56], [-1.0, 5.36, 10.59], [-3.0, 8.62, 11.36], [-3.0, 4.8, 11.9], [-1.0, 2.25, 12.02], [-1.0, 6.8, 13.5], [-3.0, 0.18, 13.59], [-3.0, 4.08, 14.16], [-1.0, 0.75, 14.87], [-1.0, 3.15, 14.9], [-3.0, 6.04, 15.74], [-3.0, 8.44, 15.77], [-1.0, 5.11, 16.49], [-1.0, 9.01, 17.05], [-3.0, 2.39, 17.15], [-3.0, 6.98, 18.66], [-1.0, 4.42, 18.75], [-1.0, 0.51, 19.32], [-3.0, 3.84, 20.03], [-3.0, 1.44, 20.06], [-1.0, 7.74, 20.9], [-1.0, 5.35, 20.93], [-3.0, 8.68, 21.65], [-3.0, 4.77, 22.21], [-1.0, 2.21, 22.31], [-1.0, 6.8, 23.82], [-3.0, 0.18, 23.91], [-3.0, 4.08, 24.48], [-1.0, 0.75, 25.19], [-1.0, 3.15, 25.22], [-3.0, 6.04, 26.06], [-3.0, 8.44, 26.09], [-1.01, 5.12, 26.83], [-1.01, 9.02, 27.28], [-3.0, 2.34, 27.57], [-2.98, 7.16, 29.04], [-0.97, 4.52, 29.08], [-1.04, 0.74, 30.89], [-2.82, 3.97, 30.35], [-3.0, 1.67, 30.65], [-0.95, 7.65, 31.38], [-1.05, 5.5, 32.02], [-2.95, 8.5, 32.19], [-9.01, 9.13, 6.88], [-11.01, 2.21, 7.0], [-11.01, 7.1, 8.23], [-9.0, 4.5, 8.37], [-9.0, 0.51, 9.09], [-11.01, 3.9, 9.7], [-11.01, 1.52, 9.83], [-9.0, 7.75, 10.56], [-9.01, 5.36, 10.59], [-11.01, 8.62, 11.36], [-11.01, 4.8, 11.9], [-9.01, 2.25, 12.02], [-9.01, 6.8, 13.5], [-11.01, 0.18, 13.59], [-11.01, 4.08, 14.16], [-9.01, 0.75, 14.87], [-9.01, 3.15, 14.9], [-11.01, 6.04, 15.74], [-11.01, 8.44, 15.77], [-9.01, 5.11, 16.49], [-9.01, 9.01, 17.05], [-11.01, 2.39, 17.15], [-11.01, 6.98, 18.66], [-9.01, 4.42, 18.75], [-9.01, 0.51, 19.32], [-11.01, 3.84, 20.03], [-11.01, 1.44, 20.06], [-9.01, 7.74, 20.9], [-9.01, 5.35, 20.93], [-11.01, 8.68, 21.65], [-11.01, 4.77, 22.21], [-9.01, 2.21, 22.31], [-9.01, 6.8, 23.82], [-11.01, 0.18, 23.91], [-11.01, 4.08, 24.48], [-9.01, 0.75, 25.19], [-9.01, 3.15, 25.22], [-11.01, 6.04, 26.06], [-11.01, 8.44, 26.09], [-9.01, 5.17, 26.86], [-9.0, 9.01, 27.29], [-11.01, 2.33, 27.44], [-11.03, 7.14, 29.0], [-8.98, 4.5, 29.07], [-9.03, 0.75, 30.78], [-11.01, 3.9, 30.2], [-11.04, 1.61, 30.41], [-9.13, 7.7, 31.36], [-9.11, 5.33, 31.26], [-11.03, 8.81, 32.02], [-9.43, 7.89, 54.68], [-7.4, 6.23, 53.8], [-5.43, 7.98, 52.7], [-9.44, 5.68, 50.88], [-7.46, 8.5, 49.9], [-5.45, 5.67, 48.89], [-9.45, 7.97, 47.11], [-7.46, 6.21, 46.1], [-5.45, 7.97, 45.08], [-9.45, 5.67, 43.31], [-7.46, 8.5, 42.29], [-5.45, 5.67, 41.28], [-9.45, 7.97, 39.5], [-7.46, 6.21, 38.49], [-5.47, 8.0, 37.51], [-9.76, 5.51, 35.22], [-7.45, 8.58, 34.59], [-6.94, 5.29, 32.67], [-3.42, 7.89, 54.68], [-1.4, 6.23, 53.8], [-11.44, 7.98, 52.7], [-3.44, 5.68, 50.88], [-1.46, 8.5, 49.9], [-11.46, 5.67, 48.89], [-3.45, 7.97, 47.11], [-1.46, 6.21, 46.1], [-11.46, 7.97, 45.08], [-3.45, 5.67, 43.31], [-1.46, 8.5, 42.29], [-11.46, 5.67, 41.28], [-3.45, 7.97, 39.5], [-1.46, 6.21, 38.49], [-11.49, 7.92, 37.51], [-3.95, 6.04, 35.11], [-2.12, 8.29, 34.67], [-10.93, 4.37, 32.8], [-9.43, 3.3, 54.68], [-7.4, 1.63, 53.8], [-5.43, 3.39, 52.7], [-9.44, 1.09, 50.88], [-7.46, 3.91, 49.9], [-5.45, 1.08, 48.89], [-9.45, 3.37, 47.11], [-7.46, 1.61, 46.1], [-5.45, 3.37, 45.08], [-9.45, 1.07, 43.31], [-7.46, 3.91, 42.29], [-5.45, 1.08, 41.28], [-9.45, 3.37, 39.5], [-7.46, 1.61, 38.49], [-5.46, 3.46, 37.49], [-9.56, 0.94, 35.79], [-7.77, 3.57, 34.74], [-5.52, 1.38, 33.89], [-3.42, 3.3, 54.68], [-1.4, 1.63, 53.8], [-11.44, 3.39, 52.7], [-3.44, 1.09, 50.88], [-1.46, 3.91, 49.9], [-11.46, 1.08, 48.89], [-3.45, 3.37, 47.11], [-1.46, 1.61, 46.1], [-11.46, 3.37, 45.08], [-3.45, 1.07, 43.31], [-1.46, 3.91, 42.29], [-11.46, 1.08, 41.28], [-3.45, 3.37, 39.5], [-1.46, 1.61, 38.49], [-11.46, 3.35, 37.46], [-3.58, 1.18, 35.93], [-3.1, 4.33, 32.98], [-11.66, 1.07, 34.0]], "largest_force_eV_per_A": 0.044}, "notes_on_the_results": {"warnings": ["The joined cell has rearranged, moving an atom of Cu in BaCu₂S₂ by 1.7 Å and an atom of Te in Te by 2.4 Å, and another search could end elsewhere.", "The crystals have begun to react or mix, and the values include that. These atoms have lost at least half of their shortest bonds to their own crystal, and are bonded to the other: 1 Cu of BaCu₂S₂ (from Cu to Te) and 2 Te of Te (from Te to Cu)."]}, "run_times": ["structure search with the learned potential PET-MAD and D3 (222 atoms): 545 s on 16 vCPUs (AMD EPYC).", "r²SCAN+rVV10 potentials and edges of a bulk crystal in our DFT code, 2 runs (3 to 20 atoms): 4 to 8 s each on 16 vCPUs (AMD EPYC).", "HSE06 band edges of a bulk crystal in our DFT code (20 atoms): 9 s on 60 vCPUs (AMD EPYC).", "HSE06 band edges of a bulk crystal in our DFT code (3 atoms): 7 s on 16 vCPUs (AMD EPYC).", "r²SCAN+rVV10 relaxation of a slab in our DFT code, 7 runs (72 to 222 atoms): 126 to 2,291 s each on 16 vCPUs (Intel Xeon).", "r²SCAN+rVV10 single point of a slab in our DFT code, 7 runs (72 to 222 atoms): 80 to 696 s each on 16 vCPUs (Intel Xeon)."]}